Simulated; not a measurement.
{"reaction": "Ti(N(CH3)2)4 + SiH(CH3)3 → TiH(N(CH3)2)3 + Si(CH3)3(N(CH3)2)", "what": "Exchange of ligands in the gas: N(CH3)2 on Ti changes places with H on the Si of SiH(CH3)3.", "about": "One reaction of two uncharged molecules in the gas. The first is a precursor for atomic layer or chemical vapour deposition, a fragment of one or the product of its earlier exchanges, and the other a co-reactant, etchant, by-product or radical that it may meet. Such reactions run where doses overlap, and are only analogues of those on a surface. The reaction was listed by rule, so the same pair may react faster in another way, and its molecules may never have been made. Each is taken as a monomer, though some, such as BH3 and many of Al's, dimerise. Formulas show which atoms are joined, and no multiple bonds.", "method": {"program": "PySCF 2.15.1, in Gaussian basis sets with density fitting. Elements beyond Kr have scalar-relativistic core potentials, and lighter ones no relativity.", "search": "The learned potential OrbMol-v2 searched each molecule's shapes, conformers and spins. It sought the path from random guesses with the bonds half made, and by drawing the free molecules together, and followed each saddle down on both sides. Isomers of one complex are taken to interconvert freely.", "structures": "The lowest few forms of each molecule and the lowest path's saddles were relaxed in ωB97X-D3(BJ), in def2-TZVP with def2-SVP on C and H. So were that path's intermediates, and the reactants' complex and the deepest one where the potential binds them by over 34 kJ/mol, in one whole spin. That functional also gave the harmonic vibrations (by finite differences), the dipoles, the Mayer bond orders and the Hirshfeld charges, whose free atoms are spherical, spin-restricted Hartree–Fock ones.", "energies": "Single points on those structures in def2-TZVPD, with no counterpoise correction. ωB97M-V is the main method, and each molecule has the spin that is lowest in it. Open shells are unrestricted, and so is a singlet saddle, pair's complex or molecule with a partly filled d shell, where ωB97X-D3(BJ) finds that lower. Those states were tested for stability only in that functional, from which the others start. The d⁰ molecules of Cr, Ru and Os were tested too, unless a doubt says otherwise, but are taken as open shells only where all four functionals prefer that by 8 kJ/mol or more, since exact exchange favours it. Other singlet molecules are restricted and untested. r²SCAN has no exact exchange, and usually puts barriers too low. Spin–orbit coupling is left out, but for the levels of free O, OH and halogen atoms, which are from separate first-order PBE0 runs in our DFT code.", "thermal_terms": "Ideal gases at 1 bar, of rigid rotors with unscaled harmonic vibrations, each in one conformer. The entropy of modes under about 100 cm⁻¹ is damped by Grimme's formula. All the methods share these terms.", "rates": "Transition-state theory from the free reactants over each saddle, with Eckart's tunnelling. That is in series with their meeting, as hard spheres 5 Å across, and with the products' parting, by detailed balance with such a meeting (or for a single product, with its falling apart at kT/h). They're forward rates, in the limit of high pressure, with any complex in a steady state. An error of 10 kJ/mol changes one eightfold at 300 °C. The shared entropies' error can be tenfold too, and isn't in the spread."}, "known_errors": ["Against measurements on small molecules, ωB97M-V missed three of our five marks. Its reaction enthalpies are off by 7 kJ/mol on average (8%) in 27 cases with no transition metal, which passed, and by 20 (24%) in 14 with one, which missed. Its 16 rates of abstraction are off threefold on average, which passed. Its 12 other rates are off twentyfold, and their changes between like cases by 106%, which missed. The worst are its only two of transition metals: Ti(NMe2)4 with NH3 is ten million times too slow, for no known reason, and Fe(CO)4 with H2, which changes spin, 20,000 times too fast. Its 20 activation energies are off by 7 kJ/mol (42%), which missed. In that order CCSD(T), which lacks that Ti case, is off by 6%, 16%, elevenfold, eightfold and 21%. Four more cases have no calculated rate. Nearly all the rates are of silanes and germanes, and none is of Mo, W, Ru, Rh or Ir, nor of an exchange between centres, a silylation, an addition to an oxo or a transfer of O.", "In 47 random cases with a rate, most of them small, a separate search from other random starts gave one over ten times higher in 1 (2%), by 300,000 times, and over ten times lower in 2.", "DFT refines only the potential's lowest saddle for a stage, unless that fails. "], "molecules": {"Ti(N(CH3)2)4": {"spin": "singlet", "reacting_bonds": ["Ti–N 1.90 Å, order 0.96"], "dipole_D": 0.0, "symmetry_number": 2}, "SiH(CH3)3": {"spin": "singlet", "reacting_bonds": ["Si–H 1.49 Å, order 0.94"], "charges_e": ["Si +0.36"], "dipole_D": 0.64, "symmetry_number": 3}, "TiH(N(CH3)2)3": {"spin": "singlet", "reacting_bonds": ["Ti–H 1.73 Å, order 0.92"], "dipole_D": 1.98, "symmetry_number": 3}, "Si(CH3)3(N(CH3)2)": {"spin": "singlet", "reacting_bonds": ["Si–N 1.74 Å, order 1.07"], "charges_e": ["Si +0.41"], "dipole_D": 0.31, "symmetry_number": 1}}, "reaction_enthalpy_at_298_K_kJ_mol": {"ωB97M-V": 32.6, "PW6B95-D3(BJ)": 40.8, "PBE0-D3(BJ)": 43.6, "r²SCAN-D4": 46.7, "range": "14.1 kJ/mol, 34% of their mean size", "signs": "agree"}, "of_which_zero_point_kJ_mol": -0.4, "reaction_entropy_at_298_K_J_mol_K": 6.5, "ωB97M-V_reaction_free_energy_at_1_bar_kJ_mol": {"100 °C": 29.7, "200 °C": 28.2, "300 °C": 26.6, "400 °C": 24.8}, "paths": [{"whole_spin": "singlet", "tries": 248, "path": "The lowest found. A lower one may exist.", "stages": [{"imaginary_mode_cm-1": "49i", "enthalpy_over_the_free_reactants_at_298_K_kJ_mol": {"ωB97M-V": 65.5, "PW6B95-D3(BJ)": 58.9, "PBE0-D3(BJ)": 63.0, "r²SCAN-D4": 68.0, "range": "9.1 kJ/mol, 14% of their mean size", "signs": "agree"}, "of_which_zero_point_kJ_mol": 13.8, "entropy_at_298_K_J_mol_K": -223.8, "parting": ["Ti–N 2.06 Å, order 0.65", "Si–H 1.56 Å, order 0.61"], "forming": ["Ti–H 1.92 Å, order 0.28", "Si–N 2.14 Å, order 0.41"], "other_bonds_between_the_two": ["Ti–Si 2.94 Å, order 0.15"], "charge_on_the_first_reactants_atoms_e": 0.11, "structure_Å": "Ti 0.00 0.00 0.00; C 1.70 -2.31 -0.59; H 1.34 -3.33 -0.38; H 1.36 -2.00 -1.58; H 2.81 -2.34 -0.60; N 1.24 -1.36 0.42; C 1.71 -1.70 1.74; H 1.44 -0.93 2.47; H 1.29 -2.66 2.09; H 2.82 -1.79 1.76; C -1.54 -1.53 -1.82; H -1.11 -2.23 -2.56; H -2.58 -1.32 -2.13; H -1.58 -2.05 -0.84; N -0.74 -0.32 -1.72; C -0.64 0.36 -2.99; H -0.17 -0.28 -3.76; H -0.03 1.27 -2.90; H -1.64 0.66 -3.37; C 0.74 1.97 2.20; H 1.39 1.21 2.65; H -0.26 1.89 2.66; H 1.16 2.96 2.46; N 0.68 1.80 0.75; C -0.30 2.72 0.19; H -1.30 2.58 0.64; H -0.39 2.57 -0.90; H -0.01 3.77 0.35; C -1.63 -0.71 2.43; H -0.64 -1.05 2.77; H -1.99 0.04 3.16; H -2.31 -1.58 2.49; N -1.57 -0.17 1.09; C -2.88 0.28 0.64; H -3.61 -0.55 0.65; H -2.82 0.67 -0.39; H -3.28 1.08 1.29; C 2.38 3.46 -1.01; H 3.39 3.71 -1.35; H 2.12 4.12 -0.17; H 1.69 3.68 -1.84; Si 2.38 1.63 -0.53; H 1.20 0.87 -1.22; C 3.50 0.88 -1.90; H 3.06 1.02 -2.90; H 4.51 1.31 -1.91; H 3.61 -0.21 -1.75; C 3.50 1.33 0.96; H 4.54 1.38 0.62; H 3.34 0.34 1.41; H 3.36 2.09 1.75"}]}], "rates": {"°C": [100, 200, 300, 400], "log10_rate_constant_cm3_per_molecule_and_s": {"ωB97M-V": [-27.2, -25.0, -23.5, -22.5], "PW6B95-D3(BJ)": [-26.3, -24.3, -22.9, -21.9], "PBE0-D3(BJ)": [-26.9, -24.7, -23.3, -22.3], "r²SCAN-D4": [-27.6, -25.3, -23.8, -22.7], "range": [1.3, 1.0, 0.9, 0.8]}, "ωB97M-V_log10_chance_per_collision": [-17.7, -15.5, -14.1, -13.1], "ωB97M-V_limited_at_300_°C_by": "a saddle", "ωB97M-V_tunnelling_factor_at_the_highest_saddle": [1.0, 1.0, 1.0, 1.0]}, "doubts": ["Some of these results are doubtful; see the notes after them."], "notes_on_the_results": {"doubts": ["DFT didn't confirm the potential's lowest saddle for a stage of the singlet path, so the one given is from its next, which was up to 39 kJ/mol higher."]}, "run_times": ["search over shapes, conformers and spins, with the learned potential OrbMol-v2, 2 runs (29 to 37 atoms): 90 to 112 s each on 16 vCPUs (Intel Xeon).", "ωB97X-D3(BJ) relaxations and vibrations, and single points in four functionals, in PySCF, 2 runs (29 to 37 atoms): 2,161 to 5,897 s each on 16 vCPUs (AMD EPYC, Intel Xeon).", "search over shapes, conformers and spins, with the learned potential OrbMol-v2, 2 runs (14 to 22 atoms): 17 to 74 s each on 4 vCPUs (AMD EPYC, Intel Xeon).", "ωB97X-D3(BJ) relaxations and vibrations, and single points in four functionals, in PySCF (14 atoms): 213 s on 4 vCPUs (AMD EPYC).", "ωB97X-D3(BJ) relaxations and vibrations, and single points in four functionals, in PySCF (22 atoms): 660 s on 8 vCPUs (AMD EPYC).", "search for a reaction's path, with the learned potential OrbMol-v2 (51 atoms): 5,133 s on 16 vCPUs (Intel Xeon).", "ωB97X-D3(BJ) saddle search and vibrations, and single points in four functionals, in PySCF (51 atoms): 56,144 s on 32 vCPUs (Intel Xeon).", "search for a reaction's path, with the learned potential OrbMol-v2 (51 atoms): 5,824 s on 32 vCPUs (Intel Xeon)."]}